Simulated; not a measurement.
{"formula": "YV2B6", "space_group": "P6/mmm", "property": "plasma frequency and Fermi velocity", "method": {"name": "r²SCAN", "program": "The DFT code and BoltzTraP2 26.3.1", "known_error": "In our tests on 28 metals, its plasma frequencies missed the measured ones by 13% in the median and were mostly too high, most of all in the magnets Fe and FeSn, at 1.7 and 2.6 times the measured."}, "notes": ["BoltzTraP2 interpolated the bands from 264 irreducible k-points. The sums over the Fermi surface are at 300 K, without spin–orbit coupling. The plasma frequency is Drude's, unscreened. All electrons are taken to have one mean free path λ, which isn't calculated. Correlations that make electrons heavier are left out.", "These are the figures of the magnetic order that is given, and can change much with that order."], "caution": "The crystal's structure or ground state is in some doubt; see the notes after the results.", "structure": {"cell": {"a": 5.329, "c": 3.423}, "sites": [["Y", "1a", 0, 0, 0], ["V", "2c", "1/3", "2/3", 0], ["B", "6k", 0.3418, 0, 0.5]], "relaxed_in": "r²SCAN", "starting_structure": "a guess, made by putting other elements into a known structure and scaling its cell"}, "values": {"plasma_frequency_eV": 3.48, "rms_fermi_velocity_1e5_m_per_s": 3.91, "resistivity_times_mean_free_path_1e-16_ohm_m2": 16.9, "lowest_plasma_frequency_eV": 3.34, "highest_plasma_frequency_eV": 3.75, "resistivity_times_mean_free_path_along_best_axis_1e-16_ohm_m2": 14.4, "resistivity_times_mean_free_path_along_worst_axis_1e-16_ohm_m2": 18.5}, "ground_state": {"method": "r²SCAN", "program": "dft", "energy_above_hull_meV_per_atom": 172, "magnetic_order": "antiferromagnetic"}, "notes_on_the_results": {"notes": ["The plasma frequency is 3.34 eV in the ab plane and 3.75 along c, with a root mean square of 3.48. On their own k-mesh, these sums have 0.28 states per eV and atom at the Fermi level.", "The resistivity times λ is 18.5 × 10⁻¹⁶ Ω m² in the ab plane and 14.4 along c, with a harmonic mean of 16.9.", "The remaining notes are on the crystal's structure and ground state.", "Only some starts reach its moments, and DFT often gives such a metal moments that the real one lacks, so this one's may not be real."]}, "run_times": {"this_property": ["r²SCAN single point with band energies, 5 runs (18 atoms, 648 k-points, spin-polarised): from 13 s (bands at 48 k-points) to 25 s (bands at 320 k-points) on 16 vCPUs (AMD EPYC), summing to 96 s.", "BoltzTraP2, band interpolation and Boltzmann transport, 3 runs (18 atoms, 10 bands): from 5 s (48 irreducible k-points) to 5 s (264 irreducible k-points) on 4 vCPUs (AMD EPYC), summing to 15 s.", "Together these used 27 vCPU-minutes."]}}